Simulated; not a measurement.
{"series": "Diffusion of Al in place of Si, with one Si vacancy, along grain boundaries of MoSi2 (C11b)", "what_changes": "the boundary", "about": "These values are gathered from the members' own records, and the series may have further members that aren't given here. A pair of members is compared in the methods that have both. The methods disagree on it if two put it in opposite orders, each by more than any stated margin, and it's otherwise too close to tell if one is within that margin. Signs are counted likewise. A percentage is null where the mean size is within the margin. Agreement between methods doesn't show that they're right.", "quantities": [{"quantity": "migration barrier in the easiest direction, in eV", "methods_and_checks": ["r²SCAN forms and saddles in the DFT code, from a learned potential's search, with the other methods as single points on those structures, scaled to their own lattices. They're at 0 K, with one defect in a small periodic cell. Each migration barrier counts from the lowest state in its own cell, so a boundary that binds the mover can have a higher one than the crystal and still carry more. A migration barrier leaves out the cost of forming the defect. Antisites weren't sought beside a guest, while one of the host's own defects stands for any small group that was found with that atom less or more. Too few measurements could be compared to pass or fail our migration barriers in conducting compounds. The mean error of r²SCAN was 1.56 eV for 3 loosely measured activation energies of guests in films of TiN (205% of their size, with all of ours too high). Such measurements disagree widely, and a film may have open gaps between its grains."], "members": [{"member": "(103)[010] symmetric tilt boundary", "r²SCAN": 1.7, "PBEsol": 1.51, "RPBE": 1.47}, {"member": "(211) twin boundary", "r²SCAN": 1.69, "PBEsol": 1.61, "RPBE": 1.51}, {"member": "(112)[1-10] symmetric tilt boundary", "r²SCAN": 1.74, "PBEsol": 1.96, "RPBE": 1.75}, {"member": "(114)[1-10] symmetric tilt boundary", "r²SCAN": 2.09, "PBEsol": 2.21, "RPBE": 2.03}], "agreement": {"margin": 0.05, "all methods": {"on_each_member's_sign": {"agree": 4, "disagree": 0}, "on_each_pair's_order": {"agree": 3, "disagree": 0, "too_close_to_tell": 3}}, "PBEsol against r²SCAN": {"on_each_member's_sign": {"agree": 4, "disagree": 0}, "on_each_pair's_order": {"agree": 3, "disagree": 0, "too_close_to_tell": 3}, "mean_difference": 0.0175, "mean_absolute_difference_as_percent_of_the_mean_size": 8.4, "mean_absolute_difference_in_changes_between_members_as_percent_of_their_mean_size": 115.3}, "RPBE against r²SCAN": {"on_each_member's_sign": {"agree": 4, "disagree": 0}, "on_each_pair's_order": {"agree": 3, "disagree": 0, "too_close_to_tell": 3}, "mean_difference": -0.115, "mean_absolute_difference_as_percent_of_the_mean_size": 6.6, "mean_absolute_difference_in_changes_between_members_as_percent_of_their_mean_size": 67.7}}}, {"quantity": "segregation energy of the lowest state, in eV (negative where it's bound)", "methods_and_checks": [{"for": ["(103)[010] symmetric tilt boundary", "(211) twin boundary", "(114)[1-10] symmetric tilt boundary"], "about": "r²SCAN forms and saddles in the DFT code, from a learned potential's search, with the other methods as single points on those structures, scaled to their own lattices. They're at 0 K, with one defect in a small periodic cell. Each migration barrier counts from the lowest state in its own cell, so a boundary that binds the mover can have a higher one than the crystal and still carry more. A migration barrier leaves out the cost of forming the defect. Antisites weren't sought beside a guest, while one of the host's own defects stands for any small group that was found with that atom less or more. Too few measurements could be compared to pass or fail our migration barriers in conducting compounds. The mean error of r²SCAN was 1.56 eV for 3 loosely measured activation energies of guests in films of TiN (205% of their size, with all of ours too high). Such measurements disagree widely, and a film may have open gaps between its grains. The perfect crystal's energy, from which a segregation energy counts, is corrected to a cell of 432 sites, by a method's own change there, or else by that of r²SCAN (or RPBE, for RPBE+D4). In MoSi2 and WSi2 a defect's energy can converge slowly with the cell's size. So a weak binding's sign may differ at a lower coverage. "}, {"for": ["(112)[1-10] symmetric tilt boundary"], "about": "r²SCAN forms and saddles in the DFT code, from a learned potential's search, with the other methods as single points on those structures, scaled to their own lattices. They're at 0 K, with one defect in a small periodic cell. Each migration barrier counts from the lowest state in its own cell, so a boundary that binds the mover can have a higher one than the crystal and still carry more. A migration barrier leaves out the cost of forming the defect. Antisites weren't sought beside a guest, while one of the host's own defects stands for any small group that was found with that atom less or more. Too few measurements could be compared to pass or fail our migration barriers in conducting compounds. The mean error of r²SCAN was 1.56 eV for 3 loosely measured activation energies of guests in films of TiN (205% of their size, with all of ours too high). Such measurements disagree widely, and a film may have open gaps between its grains. In MoSi2 and WSi2 a defect's energy can converge slowly with the cell's size. So a weak binding's sign may differ at a lower coverage. For Si sites at this twin the two cells' errors mostly cancel, so the perfect crystal's usual cell is kept. "}], "members": [{"member": "(103)[010] symmetric tilt boundary", "r²SCAN": -1.66, "PBEsol": -1.56, "RPBE": -1.46}, {"member": "(211) twin boundary", "r²SCAN": -1.48, "PBEsol": -1.36, "RPBE": -1.22}, {"member": "(112)[1-10] symmetric tilt boundary", "r²SCAN": -1.8, "PBEsol": -2.14, "RPBE": -1.82}, {"member": "(114)[1-10] symmetric tilt boundary", "r²SCAN": -2.42, "PBEsol": -2.59, "RPBE": -2.29}], "agreement": {"margin": 0.05, "all methods": {"on_each_member's_sign": {"agree": 4, "disagree": 0}, "on_each_pair's_order": {"agree": 6, "disagree": 0}}, "PBEsol against r²SCAN": {"on_each_member's_sign": {"agree": 4, "disagree": 0}, "on_each_pair's_order": {"agree": 6, "disagree": 0}, "mean_difference": -0.0725, "mean_absolute_difference_as_percent_of_the_mean_size": 9.9, "mean_absolute_difference_in_changes_between_members_as_percent_of_their_mean_size": 55.7}, "RPBE against r²SCAN": {"on_each_member's_sign": {"agree": 4, "disagree": 0}, "on_each_pair's_order": {"agree": 6, "disagree": 0}, "mean_difference": 0.142, "mean_absolute_difference_as_percent_of_the_mean_size": 8.3, "mean_absolute_difference_in_changes_between_members_as_percent_of_their_mean_size": 30.7}}}, {"quantity": "migration barrier in the easiest direction less the perfect crystal's, in eV", "methods_and_checks": ["r²SCAN forms and saddles in the DFT code, from a learned potential's search, with the other methods as single points on those structures, scaled to their own lattices. They're at 0 K, with one defect in a small periodic cell. Each migration barrier counts from the lowest state in its own cell, so a boundary that binds the mover can have a higher one than the crystal and still carry more. A migration barrier leaves out the cost of forming the defect. Antisites weren't sought beside a guest, while one of the host's own defects stands for any small group that was found with that atom less or more. Too few measurements could be compared to pass or fail our migration barriers in conducting compounds. The mean error of r²SCAN was 1.56 eV for 3 loosely measured activation energies of guests in films of TiN (205% of their size, with all of ours too high). Such measurements disagree widely, and a film may have open gaps between its grains."], "members": [{"member": "(103)[010] symmetric tilt boundary", "r²SCAN": 1.09, "PBEsol": 0.89, "RPBE": 0.91}, {"member": "(211) twin boundary", "r²SCAN": 1.09, "PBEsol": 0.99, "RPBE": 0.95}, {"member": "(112)[1-10] symmetric tilt boundary", "r²SCAN": 1.14, "PBEsol": 1.34, "RPBE": 1.19}, {"member": "(114)[1-10] symmetric tilt boundary", "r²SCAN": 1.49, "PBEsol": 1.59, "RPBE": 1.48}], "agreement": {"margin": 0.05, "all methods": {"on_each_member's_sign": {"agree": 4, "disagree": 0}, "on_each_pair's_order": {"agree": 3, "disagree": 0, "too_close_to_tell": 3}}, "PBEsol against r²SCAN": {"on_each_member's_sign": {"agree": 4, "disagree": 0}, "on_each_pair's_order": {"agree": 3, "disagree": 0, "too_close_to_tell": 3}, "mean_difference": 0.0, "mean_absolute_difference_as_percent_of_the_mean_size": 12.5, "mean_absolute_difference_in_changes_between_members_as_percent_of_their_mean_size": 112.0}, "RPBE against r²SCAN": {"on_each_member's_sign": {"agree": 4, "disagree": 0}, "on_each_pair's_order": {"agree": 3, "disagree": 0, "too_close_to_tell": 3}, "mean_difference": -0.07, "mean_absolute_difference_as_percent_of_the_mean_size": 7.9, "mean_absolute_difference_in_changes_between_members_as_percent_of_their_mean_size": 65.6}}}, {"quantity": "activation energy of that mover's dilute flux in the easiest direction less the perfect crystal's, in eV (with the segregation energy counted)", "methods_and_checks": [{"for": ["(103)[010] symmetric tilt boundary", "(114)[1-10] symmetric tilt boundary"], "about": "r²SCAN forms and saddles in the DFT code, from a learned potential's search, with the other methods as single points on those structures, scaled to their own lattices. They're at 0 K, with one defect in a small periodic cell. Each migration barrier counts from the lowest state in its own cell, so a boundary that binds the mover can have a higher one than the crystal and still carry more. A migration barrier leaves out the cost of forming the defect. Antisites weren't sought beside a guest, while one of the host's own defects stands for any small group that was found with that atom less or more. Too few measurements could be compared to pass or fail our migration barriers in conducting compounds. The mean error of r²SCAN was 1.56 eV for 3 loosely measured activation energies of guests in films of TiN (205% of their size, with all of ours too high). Such measurements disagree widely, and a film may have open gaps between its grains. The perfect crystal's energy, from which a segregation energy counts, is corrected to a cell of 432 sites, by a method's own change there, or else by that of r²SCAN (or RPBE, for RPBE+D4). In MoSi2 and WSi2 a defect's energy can converge slowly with the cell's size. So a weak binding's sign may differ at a lower coverage. "}, {"for": ["(112)[1-10] symmetric tilt boundary"], "about": "r²SCAN forms and saddles in the DFT code, from a learned potential's search, with the other methods as single points on those structures, scaled to their own lattices. They're at 0 K, with one defect in a small periodic cell. Each migration barrier counts from the lowest state in its own cell, so a boundary that binds the mover can have a higher one than the crystal and still carry more. A migration barrier leaves out the cost of forming the defect. Antisites weren't sought beside a guest, while one of the host's own defects stands for any small group that was found with that atom less or more. Too few measurements could be compared to pass or fail our migration barriers in conducting compounds. The mean error of r²SCAN was 1.56 eV for 3 loosely measured activation energies of guests in films of TiN (205% of their size, with all of ours too high). Such measurements disagree widely, and a film may have open gaps between its grains. In MoSi2 and WSi2 a defect's energy can converge slowly with the cell's size. So a weak binding's sign may differ at a lower coverage. For Si sites at this twin the two cells' errors mostly cancel, so the perfect crystal's usual cell is kept. "}], "members": [{"member": "(103)[010] symmetric tilt boundary", "r²SCAN": -0.57, "PBEsol": -0.67, "RPBE": -0.55}, {"member": "(112)[1-10] symmetric tilt boundary", "r²SCAN": -0.66, "PBEsol": -0.8, "RPBE": -0.62}, {"member": "(114)[1-10] symmetric tilt boundary", "r²SCAN": -0.93, "PBEsol": -1.0, "RPBE": -0.82}], "agreement": {"margin": 0.05, "all methods": {"on_each_member's_sign": {"agree": 3, "disagree": 0}, "on_each_pair's_order": {"agree": 3, "disagree": 0}}, "PBEsol against r²SCAN": {"on_each_member's_sign": {"agree": 3, "disagree": 0}, "on_each_pair's_order": {"agree": 3, "disagree": 0}, "mean_difference": -0.103, "mean_absolute_difference_as_percent_of_the_mean_size": 14.4, "mean_absolute_difference_in_changes_between_members_as_percent_of_their_mean_size": 19.4}, "RPBE against r²SCAN": {"on_each_member's_sign": {"agree": 3, "disagree": 0}, "on_each_pair's_order": {"agree": 3, "disagree": 0}, "mean_difference": 0.0567, "mean_absolute_difference_as_percent_of_the_mean_size": 7.9, "mean_absolute_difference_in_changes_between_members_as_percent_of_their_mean_size": 25.0}}}]}